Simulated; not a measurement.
{"material": "P4/mmm CoPt(100) on Fm-3m CeO₂(110)", "family": "metals on semiconductors and insulators", "design": {"substrate": "CeO2", "film": "CoPt", "fit": 1}, "method": "One abrupt interface between two stoichiometric slabs in vacuum, at 0 K, with the film strained to the substrate. Indices are on the axes of each space group's standard setting. Each crystal was relaxed beforehand in r²SCAN+rVV10 in VASP. The learned potential PET-MAD ranked its faces and endings, and with D3 chose the arrangement, and but for magnetic metals and some other magnets set the film's thinning and inner displacements and each slab's far face, which DFT holds as they are. r²SCAN+rVV10 in our DFT code (PAW, 480 eV, dipole correction) relaxed up to 6 Å on each side of the interface, and the same atoms of each slab alone, for up to three pairs of endings. The values are those of the pair with the highest work of separation less the cost of its two cuts, which is the potential's less what the bare slabs gain in DFT. Band edges are those of the unstrained bulk crystals in HSE06, plus any spin–orbit shift from r²SCAN in VASP, lined up by the atoms' potentials in each slab's middle, and followed to the interface along any field there.", "check_against_measurements": {"summary": "The barriers were compared with published measurements on 249 pairs, whatever face was measured and with a pair's two barriers related by its measured gap, and were 0.45 eV off for electrons and 0.53 for holes (root mean square), with the largest misses on wide gaps. Their differences between two substrates under one metal beat predicting none, though for electrons only narrowly without the gaps of over 5 eV, but those between two metals on one substrate didn't: they were 0.44 eV off against 0.38, though 70% of those measured at 0.2 eV or more had the right sign. The works were compared with those of 62 pairs, mostly from liquid drops on ceramics or glass and then raised by 28% (the median by which the solid metals' calculated surface energies exceed their liquids' measured surface tensions), and were 0.76 J/m² too high on average, most of all on nitrides, SiC and diamond, and their differences were worse than predicting none (1.04 against 0.54 J/m²). The dipole is unchecked. Where two metals' barriers were calculated to differ by 0.65 eV or more, the measured difference was typically a third of that, so a ranking of metals is the calculation's, and may not hold in real contacts. The 25 electron barriers that were calculated at 0.6 eV or less, with 1.5 eV or more for holes, were 0.5 eV too low on average. About a fifth of the library was added after this comparison: most of its magnets, ordered alloys and semimetals, every crystal of over 24 atoms, and those with Pr, Nd or a noble gas. Eleven electron barriers with those metals, seven of them Cr's, were then 0.77 eV off, or 0.43 without Cr on BN, which was 2.2 eV too low. Three more were stopped unfinished.", "properties": {"electron barrier": {"bar": "missed, with an error in a change of substrate of 0.63 eV, against a bar of 0.40 and 1.31 for predicting no change", "least_change_taken_as_resolved": "0.65 eV"}, "hole barrier": {"bar": "missed, with an error in a change of substrate of 0.80 eV, against a bar of 0.40 and 1.71 for predicting no change", "least_change_taken_as_resolved": "0.8 eV"}}, "failed": {"a barrier's change between two metals on one substrate": "an error of 0.44 eV, against a bar of 0.40 and 0.38 for predicting no change", "work of separation": "an error in a change of 1.04 J/m², against a bar of 0.45 and 0.54 for predicting no change"}}, "known_limit": "Against measurements of liquid metals on crystals with a gap, this method's works of separation did worse than predicting no change. They are those of ideal, clean faces, and can be many times the measured ones, above all on diamond, SiC and nitrides.", "warnings": ["Nothing tests how far the two crystals would react in time, or whether this interface could be grown. Other faces, endings or oxygen contents can give very different values."], "caution": "Some of these results are doubtful; see the notes after them.", "substrate": {"formula": "CeO2", "space_group": "Fm-3m", "lattice_lengths_A": [5.422, 5.422, 5.422], "face": "(110)", "cells_in_the_ending": 1, "outer_planes_before_relaxing": "CeO₂, CeO₂ at 1.9 Å", "on_the_relaxed_bare_face": "each element's outermost atom lies at a depth of 0.0 Å for O and 0.1 Å for Ce", "hse06_gap_eV": 3.48, "r2scan_rvv10_gap_without_spin_orbit_coupling_eV": 2.23, "spin_orbit_coupling_included": true, "bare_ionisation_energy_eV": 6.13, "bare_electron_affinity_eV": 2.65}, "film": {"formula": "CoPt", "space_group": "P4/mmm", "lattice_lengths_A": [2.672, 2.672, 3.711], "face": "(100)", "cells_in_the_ending": 1, "outer_planes_before_relaxing": "Co, Pt at 1.3 Å, Co at 2.7 Å", "on_the_relaxed_bare_face": "each element's outermost atom lies at a depth of 0.0 Å for Co and 1.0 Å for Pt", "note": "The lattice lengths are the unstrained crystal's, and the bare levels the strained film's.", "bare_work_function_eV": 4.58}, "fit": "2 cells of CoPt(100) on 1 of CeO₂(110), with [001] along [1-10], in 20.8 Å² and 50 atoms; the film is strained by +3.3% and +1.5% in the plane and −2.6% along its normal", "values": {"electron_barrier_eV": 0.76, "hole_barrier_eV": 2.71, "work_of_separation_J_per_m2": 2.42, "shortest_distance_across_A": 1.88, "interface_dipole_eV": 1.17}, "standard_errors": {"electron_barrier_eV": 0.2, "hole_barrier_eV": 0.2, "interface_dipole_eV": 0.2}, "definitions": {"electron_barrier_eV": "The substrate's conduction edge less the Fermi level.", "hole_barrier_eV": "The Fermi level less the substrate's valence edge.", "work_of_separation_J_per_m2": "The energy to part the interface into two relaxed slabs, with the film still strained.", "shortest_distance_across_A": "The shortest distance between an atom of the substrate and one of the film.", "interface_dipole_eV": "How far joining raises the film's levels against the substrate's, from where a common vacuum level puts them.", "standard_errors": "Rough allowances for tied endings, a field in a slab, charge in r²SCAN's bands or a semimetal's gap on the k-mesh. They aren't statistical, and leave out the method's own error."}, "search": ["the learned potential PET-MAD, with D3's dispersion, relaxed 32 placings of 2 pairs of endings, and has a work of separation of 3.13 J/m² for this one", "CeO₂ ends, before relaxing and in one cell of its face, in CeO₂, CeO₂ at 1.9 Å", "CoPt ends, before relaxing and in one cell of its face, in Co, Pt at 1.3 Å, Co at 2.7 Å", "CoPt's (100) is (110) on the fcc-like axes that are often used for it", "the potential has no spin, and was given Ni in place of Co", "in the search, ferromagnetic CoPt kept its bulk's structure throughout"], "other_endings": ["1 more pair of endings gave no result in DFT"], "bonding": "shortest distance across 1.88 Å (Co–O, the film's atom first); contacts within 1.17 times their covalent radii and 0.7 Å of both atoms' shortest: Co–O 9.6 per nm² at 1.88 Å, Pt–Ce 4.8 per nm² at 3.15 Å", "structure": {"cell_A": [[3.834, 0.0, 0.0], [0.0, 5.422, 0.0], [0.0, 0.0, 44.8]], "symbols": "Ce O O Ce O O Ce O O Ce O O Ce O O Ce O O Ce O O Ce O O Ce O O Ce O O Pt Co Pt Co Pt Co Pt Co Pt Co Pt Co Pt Co Pt Co Pt Co Pt Co", "substrate_atoms": 30, "positions_from_the_learned_potential_A": [[1.92, 2.71, 7.15], [3.83, 3.99, 7.02], [0.0, 1.42, 7.02], [0.0, 5.42, 8.78], [1.92, 1.36, 8.89], [1.92, 4.06, 8.89], [1.92, 2.71, 10.85], [3.83, 4.06, 10.81], [0.0, 1.35, 10.81], [3.83, 0.0, 12.72], [1.92, 1.36, 12.72], [1.92, 4.07, 12.72], [1.92, 2.71, 14.64], [3.83, 4.07, 14.64], [0.0, 1.36, 14.64], [0.0, 0.0, 16.55], [1.92, 1.36, 16.55], [1.92, 4.07, 16.55], [1.92, 2.71, 18.47], [0.0, 4.07, 18.47], [3.83, 1.36, 18.47], [0.0, 5.42, 20.34], [1.92, 1.35, 20.4], [1.92, 4.06, 20.4], [1.92, 2.71, 22.32], [3.83, 4.08, 22.31], [0.0, 1.37, 22.32], [3.83, 0.0, 24.11], [1.92, 1.33, 24.25], [1.92, 4.09, 24.25], [3.83, 2.71, 37.78], [1.91, 1.35, 36.48], [3.83, 2.71, 35.18], [1.91, 1.35, 33.88], [3.83, 2.71, 32.58], [1.91, 1.35, 31.28], [3.83, 2.71, 29.98], [1.91, 1.35, 28.67], [3.83, 2.71, 27.37], [1.91, 1.35, 26.07], [3.83, 5.42, 37.78], [1.91, 4.06, 36.48], [3.83, 5.42, 35.18], [1.91, 4.06, 33.88], [3.83, 5.42, 32.58], [1.91, 4.06, 31.28], [3.83, 5.42, 29.98], [1.91, 4.06, 28.67], [3.83, 5.42, 27.37], [1.91, 4.06, 26.07]], "relaxed_positions_A": [[1.92, 2.71, 7.15], [3.83, 3.99, 7.02], [0.0, 1.42, 7.02], [0.0, 5.42, 8.78], [1.92, 1.36, 8.89], [1.92, 4.06, 8.89], [1.92, 2.71, 10.85], [3.83, 4.06, 10.81], [0.0, 1.35, 10.81], [3.83, 0.0, 12.72], [1.92, 1.36, 12.72], [1.92, 4.07, 12.72], [1.92, 2.71, 14.64], [3.83, 4.07, 14.64], [0.0, 1.36, 14.64], [0.0, 0.0, 16.55], [1.92, 1.36, 16.55], [1.92, 4.07, 16.55], [1.92, 2.71, 18.47], [0.0, 4.07, 18.47], [3.83, 1.36, 18.47], [-0.0, 5.42, 20.36], [1.92, 1.36, 20.4], [1.92, 4.06, 20.4], [1.92, 2.71, 22.32], [3.83, 4.06, 22.32], [-0.0, 1.36, 22.32], [3.83, -0.0, 24.11], [1.92, 1.33, 24.31], [1.92, 4.08, 24.31], [3.83, 2.71, 37.78], [1.91, 1.36, 36.48], [3.83, 2.71, 35.18], [1.91, 1.36, 33.88], [3.83, 2.71, 32.58], [1.91, 1.36, 31.28], [3.83, 2.73, 29.95], [1.91, 1.34, 28.67], [3.83, 2.7, 27.29], [1.91, 1.46, 26.18], [3.83, 5.42, 37.78], [1.91, 4.07, 36.48], [3.83, 5.42, 35.18], [1.91, 4.07, 33.88], [3.83, 5.42, 32.58], [1.91, 4.07, 31.28], [3.83, 5.44, 29.96], [1.91, 4.08, 28.67], [3.83, 5.41, 27.27], [1.91, 3.94, 26.19]], "largest_force_eV_per_A": 0.055}, "notes_on_the_results": {"warnings": ["The Fermi level has reached r²SCAN's own conduction band, whose carriers hold it back, so the barriers are less sure. The edges are read just behind the relaxed atoms."]}, "run_times": ["structure search with the learned potential PET-MAD and D3 (50 atoms): 116 s on 16 vCPUs (Intel Xeon).", "r²SCAN+rVV10 potentials and edges of a bulk crystal in our DFT code (3 atoms): 14 s on 16 vCPUs (AMD EPYC).", "HSE06 band edges of a bulk crystal in our DFT code (3 atoms): 74 s on 16 vCPUs (AMD EPYC).", "r²SCAN+rVV10 relaxation of a slab in our DFT code, 4 runs (30 to 50 atoms): 138 to 12,556 s each on 16 vCPUs (AMD EPYC, Intel Xeon).", "r²SCAN+rVV10 single point of a slab in our DFT code, 2 runs (30 to 50 atoms): 103 to 6,819 s each on 16 vCPUs (AMD EPYC).", "r²SCAN+rVV10 relaxation of a slab in our DFT code, 2 runs (20 atoms): 60 to 115 s each on 16 vCPUs (AMD EPYC).", "r²SCAN+rVV10 single point of a slab in our DFT code, 2 runs (20 atoms): 17 to 59 s each on 16 vCPUs (AMD EPYC).", "r²SCAN+rVV10 relaxation of a slab in our DFT code (50 atoms): 4,215 s on 60 vCPUs (Intel Xeon)."]}